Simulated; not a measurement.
{"reaction": "Ti(CH3)(NH2)Cp2 + NH3 → Ti(NH2)2Cp2 + CH4", "what": "Protolysis in the gas: the NH2 of NH3 takes the place of CH3 on Ti, and that leaves with its H.", "abbreviations": {"Cp": "cyclopentadienyl, C5H5"}, "about": "One reaction of two uncharged molecules in the gas. The first is a precursor for atomic layer or chemical vapour deposition, a fragment of one or the product of its earlier exchanges, and the other a co-reactant, etchant, by-product or radical that it may meet. Such reactions run where doses overlap, and are only analogues of those on a surface. The reaction was listed by rule, so the same pair may react faster in another way, and its molecules may never have been made. Each is taken as a monomer, though some, such as BH3 and many of Al's, dimerise. Formulas show which atoms are joined, and no multiple bonds.", "method": {"program": "PySCF 2.15.1, in Gaussian basis sets with density fitting. Elements beyond Kr have scalar-relativistic core potentials, and lighter ones no relativity.", "search": "The learned potential OrbMol-v2 searched each molecule's shapes, conformers and spins. It sought the path from random guesses with the bonds half made, and by drawing the free molecules together, and followed each saddle down on both sides. Isomers of one complex are taken to interconvert freely.", "structures": "The lowest few forms of each molecule and the lowest path's saddles were relaxed in ωB97X-D3(BJ), in def2-TZVP with def2-SVP on C and H. So were that path's intermediates, and the reactants' complex and the deepest one where the potential binds them by over 34 kJ/mol, in one whole spin. That functional also gave the harmonic vibrations (by finite differences), the dipoles, the Mayer bond orders and the Hirshfeld charges, whose free atoms are spherical, spin-restricted Hartree–Fock ones.", "energies": "Single points on those structures in def2-TZVPD, with no counterpoise correction. ωB97M-V is the main method, and each molecule has the spin that is lowest in it. Open shells are unrestricted, and so is a singlet saddle, pair's complex or molecule with a partly filled d shell, where ωB97X-D3(BJ) finds that lower. Those states were tested for stability only in that functional, from which the others start. The d⁰ molecules of Cr, Ru and Os were tested too, unless a doubt says otherwise, but are taken as open shells only where all four functionals prefer that by 8 kJ/mol or more, since exact exchange favours it. Other singlet molecules are restricted and untested. r²SCAN has no exact exchange, and usually puts barriers too low. Spin–orbit coupling is left out, but for the levels of free O, OH and halogen atoms, which are from separate first-order PBE0 runs in our DFT code.", "thermal_terms": "Ideal gases at 1 bar, of rigid rotors with unscaled harmonic vibrations, each in one conformer. The entropy of modes under about 100 cm⁻¹ is damped by Grimme's formula. All the methods share these terms.", "rates": "Transition-state theory from the free reactants over each saddle, with Eckart's tunnelling. That is in series with their meeting, as hard spheres 5 Å across, and with the products' parting, by detailed balance with such a meeting (or for a single product, with its falling apart at kT/h). They're forward rates, in the limit of high pressure, with any complex in a steady state. An error of 10 kJ/mol changes one eightfold at 300 °C. The shared entropies' error can be tenfold too, and isn't in the spread."}, "known_errors": ["Against measurements on small molecules, ωB97M-V missed three of our five marks. Its reaction enthalpies are off by 7 kJ/mol on average (8%) in 27 cases with no transition metal, which passed, and by 20 (24%) in 14 with one, which missed. Its 16 rates of abstraction are off threefold on average, which passed. Its 12 other rates are off twentyfold, and their changes between like cases by 106%, which missed. The worst are its only two of transition metals: Ti(NMe2)4 with NH3 is ten million times too slow, for no known reason, and Fe(CO)4 with H2, which changes spin, 20,000 times too fast. Its 20 activation energies are off by 7 kJ/mol (42%), which missed. In that order CCSD(T), which lacks that Ti case, is off by 6%, 16%, elevenfold, eightfold and 21%. Four more cases have no calculated rate. Nearly all the rates are of silanes and germanes, and none is of Mo, W, Ru, Rh or Ir, nor of an exchange between centres, a silylation, an addition to an oxo or a transfer of O.", "In 47 random cases with a rate, most of them small, a separate search from other random starts gave one over ten times higher in 1 (2%), by 300,000 times, and over ten times lower in 2.", "DFT refines only the potential's lowest saddle for a stage, unless that fails. "], "molecules": {"Ti(CH3)(NH2)Cp2": {"spin": "singlet", "reacting_bonds": ["Ti–C 2.17 Å, order 1.09"], "dipole_D": 1.26, "symmetry_number": 1}, "NH3": {"spin": "singlet", "reacting_bonds": ["H–N 1.01 Å, order 1.00"], "dipole_D": 1.7, "symmetry_number": 3}, "Ti(NH2)2Cp2": {"spin": "singlet", "reacting_bonds": ["Ti–N 1.96 Å, order 1.12"], "dipole_D": 0.05, "symmetry_number": 2}, "CH4": {"spin": "singlet", "reacting_bonds": ["H–C 1.10 Å, order 1.00"], "dipole_D": 0.0, "symmetry_number": 12}}, "reaction_enthalpy_at_298_K_kJ_mol": {"ωB97M-V": -54.0, "PW6B95-D3(BJ)": -58.4, "PBE0-D3(BJ)": -55.8, "r²SCAN-D4": -64.9, "range": "10.9 kJ/mol, 19% of their mean size", "signs": "agree"}, "of_which_zero_point_kJ_mol": -3.2, "reaction_entropy_at_298_K_J_mol_K": 0.7, "ωB97M-V_reaction_free_energy_at_1_bar_kJ_mol": {"100 °C": -54.2, "200 °C": -54.2, "300 °C": -54.2, "400 °C": -54.2}, "paths": [{"whole_spin": "singlet", "tries": 224, "path": "The lowest found. A lower one may exist.", "stages": [{"imaginary_mode_cm-1": "349i", "enthalpy_over_the_free_reactants_at_298_K_kJ_mol": {"ωB97M-V": 155.7, "PW6B95-D3(BJ)": 139.4, "PBE0-D3(BJ)": 138.9, "r²SCAN-D4": 129.0, "range": "26.7 kJ/mol, 19% of their mean size", "signs": "agree"}, "of_which_zero_point_kJ_mol": -2.9, "entropy_at_298_K_J_mol_K": -146.7, "parting": ["Ti–C 3.03 Å, order 0.45", "H–N 1.09 Å, order 0.70"], "forming": ["Ti–N 2.21 Å, order 0.59", "H–C 1.71 Å, order 0.37"], "charge_on_the_first_reactants_atoms_e": -0.09, "structure_Å": "Ti 0.00 0.00 0.00; C -1.27 2.75 0.04; H -2.23 2.33 0.39; H -1.52 3.37 -0.85; H -0.93 3.45 0.82; C -1.78 0.32 -1.54; H -2.00 1.33 -1.88; C -0.88 -0.59 -2.14; H -0.29 -0.41 -3.04; C -0.89 -1.78 -1.38; H -0.29 -2.67 -1.56; C -1.76 -1.59 -0.29; H -1.98 -2.33 0.48; C -2.31 -0.28 -0.38; H -3.01 0.17 0.31; C 0.82 -1.02 1.99; H 1.22 -2.03 1.93; C 1.55 0.18 1.80; H 2.62 0.26 1.59; C 0.65 1.26 1.91; H 0.89 2.32 1.78; C -0.64 0.74 2.16; H -1.55 1.32 2.27; C -0.52 -0.67 2.23; H -1.34 -1.36 2.43; N 1.54 -1.03 -0.65; H 2.46 -0.99 -0.22; H 1.65 -1.29 -1.62; N 1.02 1.65 -1.05; H 1.93 1.90 -0.68; H 1.09 1.56 -2.05; H 0.19 2.27 -0.70"}]}], "rates": {"°C": [100, 200, 300, 400], "log10_rate_constant_cm3_per_molecule_and_s": {"ωB97M-V": [-35.8, -31.0, -27.8, -25.6], "PW6B95-D3(BJ)": [-33.5, -29.2, -26.4, -24.3], "PBE0-D3(BJ)": [-33.5, -29.2, -26.3, -24.3], "r²SCAN-D4": [-32.1, -28.1, -25.4, -23.5], "range": [3.7, 2.9, 2.4, 2.1]}, "ωB97M-V_log10_chance_per_collision": [-26.6, -21.8, -18.7, -16.4], "ωB97M-V_limited_at_300_°C_by": "a saddle", "ωB97M-V_tunnelling_factor_at_the_highest_saddle": [1.1, 1.0, 1.0, 1.0]}, "run_times": ["search over shapes, conformers and spins, with the learned potential OrbMol-v2, 2 runs (27 to 28 atoms): 138 to 225 s each on 16 vCPUs (AMD EPYC, Intel Xeon).", "ωB97X-D3(BJ) relaxations and vibrations, and single points in four functionals, in PySCF, 2 runs (27 to 28 atoms): 3,629 to 3,786 s each on 16 vCPUs (AMD EPYC).", "search over shapes, conformers and spins, with the learned potential OrbMol-v2, 2 runs (4 to 5 atoms): 9 to 12 s each on 4 vCPUs (AMD EPYC, Intel Xeon).", "ωB97X-D3(BJ) relaxations and vibrations, and single points in four functionals, in PySCF, 2 runs (4 to 5 atoms): 15 to 16 s each on 4 vCPUs (AMD EPYC).", "search for a reaction's path, with the learned potential OrbMol-v2, 2 runs (32 atoms): 1,969 to 2,722 s each on 16 vCPUs (AMD EPYC).", "ωB97X-D3(BJ) saddle search and vibrations, and single points in four functionals, in PySCF (32 atoms): 4,442 s on 16 vCPUs (AMD EPYC)."]}